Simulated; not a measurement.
{"capacitor": "A film of polar (Pca2₁) Hf₀.₅Zr₀.₅O₂ (001), 8 cation planes thick, at the polar bulk's lattice, between Ti-ended TiN(111) electrodes, polarised upwards, with one O vacancy between cation planes 4 and 5, on a site that is fourfold in the bulk", "model": "It's a periodic stack at 0 K, which starts as one domain with abrupt, coherent interfaces, though the search may move their outermost anions. One slab of the electrode joins the film's top to the next image's bottom, which shorts the capacitor. The cell's area is 79.2 Å², each plane has 6 of the film's cations, and the electrodes are strained onto it. The alloy is one ordered arrangement, with the same composition in every layer, so its gap can differ from a random alloy's. Unless a change is named, the film starts stoichiometric, with each face ending in half of a plane of O, one for each outermost cation. Polarisation is counted from the cubic fluorite's, with every O kept between its two planes of cations.", "method": "Plane-wave PAW DFT in VASP 6.6.1 at 520 eV, with 2 irreducible k-points, Gaussian smearing of 0.15 eV and no spin. For each face the learned potential PET-MAD proposed structures, from a basin-hopping search of the registry and the outermost atoms' places, at one orientation of the electrode. Where it found several low ones, they were ranked by three DFT steps each, in a film of 6 cation planes whose middle was held as in the bulk. The whole stack's atoms and its third cell vector were then relaxed in r²SCAN+rVV10, with PET-MAD proposing the steps. Every other method is a single point on that structure. In that relaxed stack PET-MAD tried 6 anions to take. After three DFT steps its best starts had 0.56 eV, 0.58 eV and 0.00 eV (from the unrelaxed site) over the one that was relaxed in r²SCAN+rVV10, as a neutral cell. The defect repeats every 79 Å² (1.3×10¹⁴ cm⁻²), with its nearest image 5.2 Å away. A defect can trade electrons with the electrodes, and a charged one is then a sheet of charge, which can cost more than a dilute one would. The O goes to O₂ at 0 K, with no zero-point energy or correction of the molecule's binding. Where atoms took each other's sites, the defect is given where it ended. The emptied site is carried with the cation planes beside it. The bands' shifts are those of the electrostatic potential at the cations. A barrier is the distance from the Fermi level to the film's band edge, extrapolated to its outermost cations along the straight line of the electrostatic potential at its middle's atoms, whose slope is the field. In a polar (001) fluorite that line is fitted with a tail from each face, which falls to 31% a plane, so its field is the one that the middle would have without the faces' distortions. r²SCAN+rVV10's edges are those of a crystal that repeats the film's middle, on a Γ-centred mesh and without spin–orbit coupling. A layer's offset is null where it lacks a fifth or more of the bulk's anions.", "known_errors": "These energies have no measured values to be checked against. Faces of nearly the same energy can have very different barriers, and the search can miss a lower one. Between HfO₂, Hf₀.₅Zr₀.₅O₂ and ZrO₂ on one electrode, beyond the usual shift between those films, 30% of the barriers differed by over 0.25 eV (14% of their mean), and the worst by 2.5 eV, which can reverse the change on switching. So such a difference may come from the face that was found, and not from the film or electrode.", "numerical_checks": "The relaxation took 10 DFT points, and left a largest force of 0.032 eV/Å. A single point with spin ended with moments of up to 0.27 µB, on Ti, and an energy 0.109 eV a cell lower.", "the_film's_bulk": {"lattice": "stress-free", "atoms_in_its_cell": 12, "that_cell's_r²SCAN+rVV10_edges_A": [5.245, 5.035, 5.057], "angles_deg": [90.0, 90.0, 90.0], "gaps_eV": {"r²SCAN+rVV10": 4.59, "PBEsol": 4.03, "LDA": 3.97, "RPBE": 4.14, "TASK": 5.33, "HSE06": 5.75}, "the_polar_phase's_r²SCAN+rVV10_polarisation_across_the_film_uC_per_cm2": 54.7, "its_PBEsol_optical_permittivity": 5.22}, "the_electrodes": {"crystal": "rock-salt TiN", "face": "Ti-ended TiN(111)", "r²SCAN+rVV10_bulk_a_b_c_A": [4.222, 4.222, 4.222], "principal_strains_to_fit_the_film_percent": [1.4, 1.2], "atomic_planes": 7, "atoms_in_its_first_plane": {"Ti": 10}}, "energy_to_make_it_eV": {"r²SCAN+rVV10": 6.51, "PBEsol": 6.04, "LDA": 6.53, "RPBE": 5.45, "the_methods_agree_in_sign": "yes", "PBEsol_on_a_finer_k-mesh": 6.04, "r²SCAN+rVV10_with_spin": 6.5}, "without_the_defect": {"outcome": "It stays polar, with 90% of the bulk's polarisation across its middle, though at a face it became distorted.", "r²SCAN+rVV10_barriers_at_the_bottom_and_top_eV": {"for_electrons": [0.93, 0.39], "for_holes": [3.65, 4.19]}, "r²SCAN+rVV10_upward_field_MV_per_cm": -3.1}, "r²SCAN+rVV10_surroundings": {"the_emptied_site": {"height_above_the_bottom_cation_plane_A": 8.78, "its_nearest_atoms_before_A": "Zr 2.13; Zr 2.15; Hf 2.23; Hf 2.24; O 2.51; O 2.53; O 2.55; O 2.63", "and_after_A": "Zr 2.11; Zr 2.11; Hf 2.24; Hf 2.28; O 2.40; O 2.45; O 2.49; O 2.58"}, "electrons_that_the_electrode's_own_atoms_gain_at_the_bottom_and_top_by_Bader": [-0.02, -0.01], "cation_planes_from_the_bottom": {"height_A": [0.0, 2.49, 5.03, 7.55, 10.08, 12.61, 15.12, 17.42], "cations'_offset_above_their_layer's_anions_A": [null, 0.25, 0.26, 0.26, 0.26, 0.26, 0.18, null], "that_offset_in_the_bulk_A": [0.29, 0.29, 0.29, 0.29, 0.29, 0.29, 0.29, 0.29], "states_at_the_Fermi_level_per_eV_and_cation": [0.23, 0.014, 0.0019, 0.00048, 0.0016, 0.017, 0.062, 0.32], "cations'_mean_Bader_charge_e": [2.19, 2.67, 2.67, 2.54, 2.59, 2.63, 2.54, 1.96], "that_offset_without_the_defect_A": [null, 0.25, 0.26, 0.26, 0.26, 0.26, 0.18, null], "the_defect's_shift_of_the_bands_against_the_Fermi_level_eV": [0.0, -0.01, -0.01, 0.07, 0.07, -0.02, -0.01, 0.0]}}, "r²SCAN+rVV10_structure": {"formula": "O95Hf24Zr24Ti40N30", "cell_A": [[5.245, 0.0, 0.0], [0.005, 15.105, 0.0], [0.862, -7.646, 29.91]], "only_these_atoms_are_printed": "those within 4.5 Å of the defect", "the_emptied_site_x_y_z_A": [3.9, 3.47, 8.78], "atoms_x_y_z_A": "Zr 2.52 2.46 5.00; Hf 5.13 4.80 5.02; O 3.40 5.78 5.72; O 3.39 0.75 5.73; O 0.76 1.44 5.75; O 1.45 3.82 6.24; O 4.08 3.43 6.34; Hf 0.25 2.44 7.51; Zr 2.85 14.89 7.54; Zr 2.81 4.80 7.57; O 2.03 1.51 8.21; O 4.58 5.81 8.26; O 1.95 6.51 8.32; O 4.58 0.84 8.34; O 1.21 3.81 8.78; Hf 5.14 4.85 10.02; Zr 2.55 2.46 10.05; Zr 2.51 7.53 10.10; Hf 5.11 14.89 10.11; O 0.74 1.48 10.74; O 3.42 5.87 10.82; O 0.78 6.51 10.86; O 3.41 0.79 10.88; O 4.10 3.46 11.17; O 1.46 3.86 11.30; Hf 0.20 2.51 12.51; Zr 2.83 4.85 12.56"}, "run_times": ["r²SCAN+rVV10 relaxation of the film's bulk crystal in VASP (12 atoms): 974 s on 32 vCPUs (AMD EPYC).", "r²SCAN+rVV10, PBEsol, LDA, RPBE, TASK band edges of the film's bulk crystal in VASP (12 atoms): 110 s on 32 vCPUs (AMD EPYC).", "HSE06 band edges of the film's bulk crystal in VASP (12 atoms): 2,856 s on 32 vCPUs (AMD EPYC).", "r²SCAN+rVV10 Berry phases and PBEsol optical permittivity of the film's bulk crystal in VASP (12 atoms): 1,084 s on 32 vCPUs (AMD EPYC).", "r²SCAN+rVV10 relaxation of an electrode's bulk crystal in VASP (8 atoms): 752 s on 16 vCPUs (AMD EPYC).", "r²SCAN+rVV10 relaxation and single points of a molecule in VASP (2 atoms): 313 s on 16 vCPUs (AMD EPYC).", "search for an interface's structure with the learned potential PET-MAD, 2 runs (142 atoms): 795 to 835 s each on 32 vCPUs (AMD EPYC).", "first relaxation of a capacitor with the learned potential PET-MAD, 8 runs (178 to 214 atoms): 18 to 47 s each on 8 vCPUs (AMD EPYC, Intel Xeon).", "r²SCAN+rVV10 relaxation of a capacitor in VASP, with steps from PET-MAD, 14 runs (178 to 214 atoms): 2,290 to 9,379 s each on 32 vCPUs (AMD EPYC, Intel Xeon).", "search for a defect's site with the learned potential PET-MAD (214 atoms): 138 s on 32 vCPUs (AMD EPYC).", "r²SCAN+rVV10 single point of a capacitor in VASP, with Bader charges by critic2, 2 runs (213 to 214 atoms): 2,504 to 2,629 s each on 32 vCPUs (AMD EPYC).", "PBEsol, LDA, RPBE single points of a capacitor in VASP, 2 runs (213 to 214 atoms): 2,857 to 4,048 s each on 32 vCPUs (Intel Xeon).", "PBEsol single point of a capacitor in VASP, 2 runs (213 to 214 atoms): 2,323 to 3,536 s each on 32 vCPUs (AMD EPYC, Intel Xeon).", "r²SCAN+rVV10 single point of a capacitor with spin in VASP, 2 runs (213 to 214 atoms): 5,934 to 6,355 s each on 32 vCPUs (AMD EPYC).", "TASK single point of a capacitor in VASP (214 atoms): 1,863 s on 32 vCPUs (AMD EPYC).", "r²SCAN+rVV10 band edges and Berry phase of a crystal that repeats the film's middle in VASP (12 atoms): 80 s on 32 vCPUs (AMD EPYC)."]}